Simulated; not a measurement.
{"series": "Single impacts of an atom at 5 eV on a rearranged form of bare β-Si₃N₄(0001), along the normal, aimed at a point 0.1 Å from the highest Si atom", "what_changes": "the projectile", "about": "These values are gathered from the members' own records, and the series may have further members that aren't given here. A pair of members is compared in the methods that have both. The methods disagree on it if two put it in opposite orders, each by more than any stated margin, and it's otherwise too close to tell if one is within that margin. Signs are counted likewise. A percentage is null where the mean size is within the margin. Agreement between methods doesn't show that they're right.", "quantities": [{"quantity": "the share of its energy that the projectile takes away, in %", "methods_and_checks": ["Each value is from one trajectory of a neutral atom into a slab at rest, by Born–Oppenheimer dynamics in VASP in the functional that is named. It hasn't been checked against measurements. The periodic cells are small, which can change what leaves and the damage. Such cells were tested against much larger ones with Ar, on a learned potential. Where either cell lost an atom off its top, both lost as many in about 70%. The counts of broken bonds differed by 28% of their mean. Bonds are judged by distance."], "members": [{"member": "H", "note": "In r²SCAN: The H is reflected, and keeps 4.47 eV (89.5% of its energy). Nothing else leaves within 76 fs. No bond is left broken or new.", "r²SCAN": 89.5, "PBEsol": 89.7, "RPBE": 90.1}, {"member": "O", "note": "In r²SCAN: The O stays, and once relaxed lies 0.7 Å above the host's top, bonded to 1 Si and 1 N (1.51 to 1.63 Å). Nothing leaves within 240 fs. Once relaxed, atoms of the slab that have moved by over 1 Å: none. The furthest move is 0.60 Å. Bonds between its remaining atoms that are broken: 1 Si–N. New ones: none. Its own record lists a doubt.", "r²SCAN": 0.0}, {"member": "Cl", "note": "In r²SCAN: The Cl stays, and once relaxed lies 1.7 Å above the host's top, bonded to 1 Si (2.16 Å). Nothing leaves within 251 fs. Once relaxed, the slab's remaining atoms are within 0.4 Å of their places, and no bond between them is broken or new.", "r²SCAN": 0.0}]}, {"quantity": "the projectile's greatest depth beneath the host's highest atom, in Å", "methods_and_checks": ["Each value is from one trajectory of a neutral atom into a slab at rest, by Born–Oppenheimer dynamics in VASP in the functional that is named. It hasn't been checked against measurements."], "members": [{"member": "H", "r²SCAN": -0.4, "PBEsol": -0.39, "RPBE": -0.36}, {"member": "O", "note": "Its own record lists a doubt.", "r²SCAN": -0.56}, {"member": "Cl", "r²SCAN": -1.08}]}, {"quantity": "the greatest kinetic energy of any of the slab's atoms, in eV", "methods_and_checks": ["Each value is from one trajectory of a neutral atom into a slab at rest, by Born–Oppenheimer dynamics in VASP in the functional that is named. It hasn't been checked against measurements."], "members": [{"member": "H", "r²SCAN": 0.39, "PBEsol": 0.41, "RPBE": 0.38}, {"member": "O", "note": "Its own record lists a doubt.", "r²SCAN": 3.38}, {"member": "Cl", "r²SCAN": 2.25}]}, {"quantity": "the potential energy at the step with the greatest force on the projectile, in eV", "methods_and_checks": ["Single points in VASP on structures from one r²SCAN trajectory for each member, counted from the slab at rest and the projectile far away. All the methods share those structures, and what an impact leaves is partly chance, so their agreement doesn't make a jump between members a trend. No such energy has been checked against a measurement."], "members": [{"member": "H", "r²SCAN": 4.85, "r²SCAN+rVV10": 4.83, "PBEsol": 4.8, "RPBE": 5.04, "HSE06": 5.11}, {"member": "O", "note": "Its own record lists a doubt.", "r²SCAN": 3.4, "r²SCAN+rVV10": 3.33, "PBEsol": 2.74, "RPBE": 3.75}, {"member": "Cl", "r²SCAN": 2.86, "r²SCAN+rVV10": 2.73, "PBEsol": 2.55, "RPBE": 3.39}], "agreement": {"margin": 0.2, "all methods": {"on_each_member's_sign": {"agree": 3, "disagree": 0}, "on_each_pair's_order": {"agree": 2, "disagree": 0, "too_close_to_tell": 1}}, "r²SCAN+rVV10 against r²SCAN": {"on_each_member's_sign": {"agree": 3, "disagree": 0}, "on_each_pair's_order": {"agree": 3, "disagree": 0}, "mean_difference": -0.0733, "mean_absolute_difference_as_percent_of_the_mean_size": 2.0, "mean_absolute_difference_in_changes_between_members_as_percent_of_their_mean_size": 5.5}, "PBEsol against r²SCAN": {"on_each_member's_sign": {"agree": 3, "disagree": 0}, "on_each_pair's_order": {"agree": 2, "disagree": 0, "too_close_to_tell": 1}, "mean_difference": -0.34, "mean_absolute_difference_as_percent_of_the_mean_size": 9.2, "mean_absolute_difference_in_changes_between_members_as_percent_of_their_mean_size": 30.7}, "RPBE against r²SCAN": {"on_each_member's_sign": {"agree": 3, "disagree": 0}, "on_each_pair's_order": {"agree": 3, "disagree": 0}, "mean_difference": 0.357, "mean_absolute_difference_as_percent_of_the_mean_size": 9.6, "mean_absolute_difference_in_changes_between_members_as_percent_of_their_mean_size": 17.1}}}, {"quantity": "the lasting energy of the relaxed slab and of all that left it, in eV", "methods_and_checks": ["Single points in VASP on structures from one r²SCAN trajectory for each member, counted from the slab at rest and the projectile far away. All the methods share those structures, and what an impact leaves is partly chance, so their agreement doesn't make a jump between members a trend. No such energy has been checked against a measurement. The periodic cells are small, which can change what leaves and the damage. Such cells were tested against much larger ones with Ar, on a learned potential. Where either cell lost an atom off its top, both lost as many in about 70%. The counts of broken bonds differed by 28% of their mean. Bonds are judged by distance."], "members": [{"member": "H", "note": "No bond is left broken or new."}, {"member": "O", "note": "Its own record lists a doubt.", "r²SCAN": -3.53, "r²SCAN+rVV10": -3.61, "PBEsol": -4.17, "RPBE": -3.34}, {"member": "Cl", "r²SCAN": -1.34, "r²SCAN+rVV10": -1.46, "PBEsol": -1.59, "RPBE": -1.12}], "agreement": {"margin": 0.3, "all methods": {"on_each_member's_sign": {"agree": 2, "disagree": 0}, "on_each_pair's_order": {"agree": 1, "disagree": 0}}, "r²SCAN+rVV10 against r²SCAN": {"on_each_member's_sign": {"agree": 2, "disagree": 0}, "on_each_pair's_order": {"agree": 1, "disagree": 0}, "mean_difference": -0.1, "mean_absolute_difference_as_percent_of_the_mean_size": 4.1, "mean_absolute_difference_in_changes_between_members_as_percent_of_their_mean_size": 1.8}, "PBEsol against r²SCAN": {"on_each_member's_sign": {"agree": 2, "disagree": 0}, "on_each_pair's_order": {"agree": 1, "disagree": 0}, "mean_difference": -0.445, "mean_absolute_difference_as_percent_of_the_mean_size": 18.3, "mean_absolute_difference_in_changes_between_members_as_percent_of_their_mean_size": 17.8}, "RPBE against r²SCAN": {"on_each_member's_sign": {"agree": 2, "disagree": 0}, "on_each_pair's_order": {"agree": 1, "disagree": 0}, "mean_difference": 0.205, "mean_absolute_difference_as_percent_of_the_mean_size": 8.4, "mean_absolute_difference_in_changes_between_members_as_percent_of_their_mean_size": 1.4}}}]}